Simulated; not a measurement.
{"formula": "Ti4NbMn", "space_group": "C2/m", "property": "orbital make-up of the electronic states", "method": {"name": "r²SCAN, with Löwdin's projections of the states", "program": "our DFT code", "known_error": "In our tests on 61 crystals, our DFT code and VASP agreed within 0.05 eV on a centre and 1 point on a share nine times in ten, but another choice of orbitals often changes a share by 10 to 60% of itself, and typically moves a centre by 0.1 eV, or by 0.3 for an early metal's d and 0.7 for a metal's p."}, "notes": ["Our DFT code projects the states on free atoms' orbitals, made orthogonal by Löwdin's method, and our own script averages over energy, so counts and shares are approximate.", "A shell's centre is the mean energy of the middle 80% of its filled states, over all its element's atoms, and its marks are the means around their 10% and 90% points. Its count includes its share of the bonds, so a formally empty shell has one too.", "Energies are from the Fermi level, and states are counted down to −12 eV, or −17 for Ti 3d and Nb 4d. A shell may have gaps between its marks, so its centre is a mean and needn't be a level. Weight in a distant band can pull a mark far out, and the centre too.", "Densities of states are of both spins, and are converged to about 5%, except beside narrow peaks and in dips. Those at the Fermi level are averaged over about 0.1 eV, so beside a steep edge they take in its tail.", "The rest of the states lies in shells that aren't named, such as most elements' outer s, or in no orbital, as between the atoms. Most metals' empty p shells aren't projected on, so their neighbours' counts and shares take in part of that weight."], "values": {"filled_shells": {"Ti 3d": {"electrons_per_atom": 2.9, "centre_eV": -1.46, "lower_mark_eV": -2.9, "upper_mark_eV": -0.3}, "Nb 4d": {"electrons_per_atom": 4.5, "centre_eV": -1.81, "lower_mark_eV": -3.1, "upper_mark_eV": -0.5}, "Mn 3d": {"electrons_per_atom": 6.0, "centre_eV": -1.42, "lower_mark_eV": -2.6, "upper_mark_eV": -0.7}}, "states_at_the_fermi_level_per_eV_per_atom": 0.8, "mean_states_per_eV_per_atom_in_ranges_from_the_fermi_level": {"−1.5 to 0 eV": 1.51, "−0.3 to 0 eV": 1.0, "0 to 0.3 eV": 1.0, "0 to 1.5 eV": 1.07}, "shares_at_the_fermi_level_percent": {"Ti 3d": 63, "Nb 4d": 15, "Mn 3d": 7, "the rest": 16}, "states_at_the_fermi_level_per_eV_per_atom_of_its_element": {"Ti 3d": 0.75, "Nb 4d": 0.7, "Mn 3d": 0.32}}, "structure": {"cell": {"a": 9.399, "b": 4.455, "c": 5.493, "beta": 124.09}, "sites": [["Ti", "4i", 0.2971, 0, 0.6577], ["Ti", "4i", 0.3516, 0, 0.1955], ["Nb", "2a", 0, 0, 0], ["Mn", "2c", 0, 0, 0.5]], "relaxed_in": "r²SCAN", "starting_structure": "a guess, made by putting other elements into a known structure and scaling its cell"}, "ground_state": {"method": "r²SCAN", "program": "our DFT code", "energy_above_hull_meV_per_atom": 52, "magnetic_order": "none"}, "notes_on_the_results": {"notes": ["Within 1.5 eV of the Fermi level the density of states, per eV and atom and averaged over about 0.1 eV, is highest (2.49) at −1.30 eV. It stays above half of that from −1.53 to −0.58 eV, which reaches beyond those 1.5 eV. Within 1.5 eV of the Fermi level it is lowest (0.78) at +1.10 eV."]}, "run_times": {"this_property": ["Our DFT code, r²SCAN single point with density of states (6 atoms, 10×10×10 k-mesh, 19×19×19 k-mesh for the density of states): 41 s on 16 vCPUs (AMD EPYC)."]}}